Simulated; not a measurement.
{"material": "LuOs2", "structure_type": "space group P6_3/mmc", "space_group": "P6_3/mmc (194)", "method": "Plane-wave PAW DFT, on a perfect, fully ordered crystal. r²SCAN, PBEsol and RPBE each relaxed it at 0 K within its space group, and searched its primitive cell for a lower electronic or magnetic state. Each keeps its own lattice. The main method is r²SCAN, whose lattice and moments any further method takes, with no such search. Spin–orbit coupling is left out unless it's named. The values are thermal means at 295 K over the interpolated bands' Fermi surface, of both spins. ρλ is the resistivity times the mean free path if every state has the same path, and at equal specularity and reflection a lower one usually means that walls and grain boundaries cost less. Its mean is that of the mean conductivity. The ballistic conductance is per area of the named plane. Sheets are counted in the double-zone scheme where the space group sticks bands together. A separate HSE06 run did search for a lower state, and the doubts give its result. These values have no lab check of their own.", "conventional_cell_by_method": {"r²SCAN": {"a_A": 5.2427, "c_A": 8.7117}, "PBEsol": {"a_A": 5.2248, "c_A": 8.6367}, "RPBE": {"a_A": 5.3098, "c_A": 8.786}}, "primitive_cell_in_r²SCAN": {"vectors_A": [[5.2427, 0.0, 0.0], [-2.6214, 4.5403, 0.0], [0.0, 0.0, 8.7117]], "fractional_sites": [["Lu", 0.3333, 0.6667, 0.0659], ["Lu", 0.6667, 0.3333, 0.5659], ["Lu", 0.6667, 0.3333, 0.9341], ["Lu", 0.3333, 0.6667, 0.4341], ["Os", 0.0, 0.0, 0.0], ["Os", 0.0, 0.0, 0.5], ["Os", 0.8273, 0.6547, 0.25], ["Os", 0.3453, 0.1727, 0.25], ["Os", 0.8273, 0.1727, 0.25], ["Os", 0.1727, 0.3453, 0.75], ["Os", 0.6547, 0.8273, 0.75], ["Os", 0.1727, 0.8273, 0.75]]}, "by_method": {"r²SCAN": {"rho_lambda_1e-16_ohm_m2": {"along a": 15.8, "along c": 6.37, "mean": 10.6}, "ballistic_conductance_1e15_S_m2": {"(0001)": 0.926, "(10-10)": 0.513, "(11-20)": 0.525, "(10-11)": 0.682, "mean over all planes": 0.709}, "area_of_both_spins_per_A2": 28.9, "mean_speed_1e5_m_s": 3.52, "states_per_eV_and_atom": 1.01}, "PBEsol": {"rho_lambda_1e-16_ohm_m2": {"along a": 15.2, "along c": 6.14, "mean": 10.2}, "ballistic_conductance_1e15_S_m2": {"(0001)": 0.96, "(10-10)": 0.533, "(11-20)": 0.543, "(10-11)": 0.71, "mean over all planes": 0.736}, "area_of_both_spins_per_A2": 30.0, "mean_speed_1e5_m_s": 3.51, "states_per_eV_and_atom": 1.01}, "RPBE": {"rho_lambda_1e-16_ohm_m2": {"along a": 16.4, "along c": 6.35, "mean": 10.7}, "ballistic_conductance_1e15_S_m2": {"(0001)": 0.924, "(10-10)": 0.495, "(11-20)": 0.506, "(10-11)": 0.672, "mean over all planes": 0.698}, "area_of_both_spins_per_A2": 28.4, "mean_speed_1e5_m_s": 3.3, "states_per_eV_and_atom": 1.09}, "r²SCAN with spin–orbit coupling": {"rho_lambda_1e-16_ohm_m2": {"along a": 19.2, "along c": 7.77, "mean": 12.9}, "ballistic_conductance_1e15_S_m2": {"(0001)": 0.75, "(10-10)": 0.421, "(11-20)": 0.426, "(10-11)": 0.561, "mean over all planes": 0.582}, "area_of_both_spins_per_A2": 23.7, "mean_speed_1e5_m_s": 2.85, "states_per_eV_and_atom": 1.01}, "LAK": {"rho_lambda_1e-16_ohm_m2": {"along a": 16.1, "along c": 6.53, "mean": 10.8}, "ballistic_conductance_1e15_S_m2": {"(0001)": 0.898, "(10-10)": 0.499, "(11-20)": 0.509, "(10-11)": 0.669, "mean over all planes": 0.694}, "area_of_both_spins_per_A2": 28.3, "mean_speed_1e5_m_s": 3.52, "states_per_eV_and_atom": 0.986}, "TASK": {"rho_lambda_1e-16_ohm_m2": {"along a": 16.5, "along c": 6.34, "mean": 10.8}, "ballistic_conductance_1e15_S_m2": {"(0001)": 0.927, "(10-10)": 0.496, "(11-20)": 0.506, "(10-11)": 0.668, "mean over all planes": 0.697}, "area_of_both_spins_per_A2": 28.4, "mean_speed_1e5_m_s": 3.75, "states_per_eV_and_atom": 0.943}, "HSE06": {"rho_lambda_1e-16_ohm_m2": {"along a": 16.8, "along c": 6.89, "mean": 11.4}, "ballistic_conductance_1e15_S_m2": {"(0001)": 0.864, "(10-10)": 0.483, "(11-20)": 0.495, "(10-11)": 0.631, "mean over all planes": 0.66}, "area_of_both_spins_per_A2": 26.9, "mean_speed_1e5_m_s": 3.75, "states_per_eV_and_atom": 0.915}}, "mean_rho_lambda": {"range_across_methods_as_percent_of_their_mean": 24.0, "over_copper's_in_the_same_functional": {"r²SCAN": 1.61, "PBEsol": 1.56, "RPBE": 1.55, "r²SCAN with spin–orbit coupling": 1.96, "LAK": 1.64, "TASK": 1.64, "HSE06": 1.73}}, "sheets_in_r²SCAN_at_0_K_with_at_least_1_percent_of_the_area": [{"copies": 1, "form": "open", "percent_of_the_area": 53.0, "mean_speed_1e5_m_s": 3.25}, {"copies": 1, "form": "open", "percent_of_the_area": 43.0, "mean_speed_1e5_m_s": 4.02}, {"copies": 2, "form": "closed, around holes", "percent_of_the_area": 3.0, "mean_speed_1e5_m_s": 1.46}], "percent_of_the_projected_states_within_0.1_eV_of_the_Fermi_level_in_r²SCAN": {"Lu s": 2, "Lu d": 14, "Os s": 2, "Os p": 3, "Os d": 79}, "notes_on_the_results": {"doubts": ["In HSE06 the program warned of a possible lower state, with a gap or unpaired spins, though true metals can get that warning too. A search of the primitive cell found none."]}, "run_times": ["r²SCAN relaxation of the crystal, with a search for lower electronic states, in the DFT code (12 atoms): 411 s on 32 vCPUs (Intel Xeon).", "PBEsol relaxation of the crystal, with a search for lower electronic states, in the DFT code (12 atoms): 94 s on 32 vCPUs (Intel Xeon).", "RPBE relaxation of the crystal, with a search for lower electronic states, in the DFT code (12 atoms): 67 s on 32 vCPUs (AMD EPYC).", "r²SCAN Fermi surface, in the DFT code (12 atoms): 114 s on 16 vCPUs (Intel Xeon Platinum 8259CL).", "PBEsol Fermi surface, in the DFT code (12 atoms): 26 s on 16 vCPUs (Intel Xeon 6975P-C).", "RPBE Fermi surface, in the DFT code (12 atoms): 13 s on 16 vCPUs (AMD EPYC 9R45).", "r²SCAN with spin–orbit coupling Fermi surface, in the DFT code (12 atoms): 161 s on 16 vCPUs (Intel Xeon 6975P-C).", "LAK Fermi surface, in the DFT code (12 atoms): 45 s on 16 vCPUs (Intel Xeon 6975P-C).", "TASK Fermi surface, in the DFT code (12 atoms): 44 s on 16 vCPUs (Intel Xeon 6975P-C).", "HSE06 Fermi surface, in the DFT code (12 atoms): 119 s on 16 vCPUs (Intel Xeon 6975P-C).", "HSE06 Fermi surface after a search for lower electronic states, in the DFT code (12 atoms): 1,064 s on 16 vCPUs (Intel Xeon 6975P-C)."]}